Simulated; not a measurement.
{"series": "Adsorption of InMe3 on fluorinated SiO₂", "what_changes": "its form and face", "about": "These values are gathered from the members' own records, and the series may have further members that aren't given here. A pair of members is compared in the methods that have both. The methods disagree on it if two put it in opposite orders, each by more than any stated margin, and it's otherwise too close to tell if one is within that margin. Signs are counted likewise. A percentage is null where the mean size is within the margin. Agreement between methods doesn't show that they're right.", "quantities": [{"quantity": "adsorption energy, in eV", "methods_and_checks": ["Plane-wave PAW DFT, with one adsorbate in a periodic slab's cell. A learned potential proposed the poses, r²SCAN+rVV10 relaxed the best, and the other functionals took its lowest structure, which they relaxed again on metals and left as it was elsewhere, so another form may be lower in them. Each value is for the lowest structure found in which the adsorbate stays whole, counted from the clean slab and the free adsorbate, and is negative for binding. A member that reacted in every start, or in effect in its lowest structure, is missing. Reactions weren't searched for and no barrier was calculated, so a member with no remark on a lower product may be only metastable too. Members can also differ in their cell, as each one's coverage shows, and unlike surfaces in their slab's thickness and in how fully they're ended."], "members": [{"member": "α-quartz SiO₂(0001) with 9.7 F per nm²", "note": "0.7 per nm²; no bond to the surface; its class is unchecked against measurements", "r²SCAN+rVV10": -0.48, "rev-vdW-DF2": -0.32, "RPBE-D3": -0.32, "HSE06-D3": -0.43, "ωB97M-V": -0.45}, {"member": "α-cristobalite SiO₂(101) with 4.9 F per nm²", "note": "0.6 per nm²; no bond to the surface; its class is unchecked against measurements", "r²SCAN+rVV10": -0.49, "rev-vdW-DF2": -0.37, "RPBE-D3": -0.37, "HSE06-D3": -0.49, "ωB97M-V": -0.49}, {"member": "amorphous SiO₂ with 4.1 F per nm²", "note": "0.7 per nm²; no bond to the surface, reaching below the outermost atoms; counted from a metastable form of the clean slab; its class is unchecked against measurements", "r²SCAN+rVV10": -0.6, "rev-vdW-DF2": -0.45, "RPBE-D3": -0.48, "HSE06-D3": -0.67, "ωB97M-V": -0.63}], "agreement": {"margin": 0.05, "all methods": {"on_each_member's_sign": {"agree": 3, "disagree": 0}, "on_each_pair's_order": {"agree": 2, "disagree": 0, "too_close_to_tell": 1}}, "rev-vdW-DF2 against r²SCAN+rVV10": {"on_each_member's_sign": {"agree": 3, "disagree": 0}, "on_each_pair's_order": {"agree": 2, "disagree": 0, "too_close_to_tell": 1}, "mean_difference": 0.143, "mean_absolute_difference_as_percent_of_the_mean_size": 27.4, "mean_absolute_difference_in_changes_between_members_as_percent_of_their_mean_size": 33.3}, "RPBE-D3 against r²SCAN+rVV10": {"on_each_member's_sign": {"agree": 3, "disagree": 0}, "on_each_pair's_order": {"agree": 2, "disagree": 0, "too_close_to_tell": 1}, "mean_difference": 0.133, "mean_absolute_difference_as_percent_of_the_mean_size": 25.5, "mean_absolute_difference_in_changes_between_members_as_percent_of_their_mean_size": 33.3}, "HSE06-D3 against r²SCAN+rVV10": {"on_each_member's_sign": {"agree": 3, "disagree": 0}, "on_each_pair's_order": {"agree": 2, "disagree": 0, "too_close_to_tell": 1}, "mean_difference": -0.00667, "mean_absolute_difference_as_percent_of_the_mean_size": 7.6, "mean_absolute_difference_in_changes_between_members_as_percent_of_their_mean_size": 100.0}, "ωB97M-V against r²SCAN+rVV10": {"on_each_member's_sign": {"agree": 3, "disagree": 0}, "on_each_pair's_order": {"agree": 2, "disagree": 0, "too_close_to_tell": 1}, "mean_difference": 0.0, "mean_absolute_difference_as_percent_of_the_mean_size": 3.8, "mean_absolute_difference_in_changes_between_members_as_percent_of_their_mean_size": 50.0}}}]}